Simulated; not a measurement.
{"material": "Fm-3m HfC(100) on P4/nmm WO₃(001)", "family": "metals on semiconductors and insulators", "design": {"substrate": "WO3", "film": "HfC", "fit": 1}, "method": "One abrupt interface between two stoichiometric slabs in vacuum, at 0 K, with the film strained to the substrate. Indices are on the axes of each space group's standard setting. Each crystal was relaxed beforehand in r²SCAN+rVV10 in VASP. The learned potential PET-MAD ranked its faces and endings, and with D3 chose the arrangement, and but for magnetic metals and some other magnets set the film's thinning and inner displacements and each slab's far face, which DFT holds as they are. r²SCAN+rVV10 in our DFT code (PAW, 480 eV, dipole correction) relaxed up to 6 Å on each side of the interface, and the same atoms of each slab alone, for up to three pairs of endings. The values are those of the pair with the highest work of separation less the cost of its two cuts, which is the potential's less what the bare slabs gain in DFT. Band edges are those of the unstrained bulk crystals in HSE06, plus any spin–orbit shift from r²SCAN in VASP, lined up by the atoms' potentials in each slab's middle, and followed to the interface along any field there.", "check_against_measurements": {"summary": "The barriers were compared with published measurements on 249 pairs, whatever face was measured and with a pair's two barriers related by its measured gap, and were 0.45 eV off for electrons and 0.53 for holes (root mean square), with the largest misses on wide gaps. Their differences between two substrates under one metal beat predicting none, though for electrons only narrowly without the gaps of over 5 eV, but those between two metals on one substrate didn't: they were 0.44 eV off against 0.38, though 70% of those measured at 0.2 eV or more had the right sign. The works were compared with those of 62 pairs, mostly from liquid drops on ceramics or glass and then raised by 28% (the median by which the solid metals' calculated surface energies exceed their liquids' measured surface tensions), and were 0.76 J/m² too high on average, most of all on nitrides, SiC and diamond, and their differences were worse than predicting none (1.04 against 0.54 J/m²). The dipole is unchecked. Where two metals' barriers were calculated to differ by 0.65 eV or more, the measured difference was typically a third of that, so a ranking of metals is the calculation's, and may not hold in real contacts. The 25 electron barriers that were calculated at 0.6 eV or less, with 1.5 eV or more for holes, were 0.5 eV too low on average. About a fifth of the library was added after this comparison: most of its magnets, ordered alloys and semimetals, every crystal of over 24 atoms, and those with Pr, Nd or a noble gas. Eleven electron barriers with those metals, seven of them Cr's, were then 0.77 eV off, or 0.43 without Cr on BN, which was 2.2 eV too low. Three more were stopped unfinished.", "properties": {"electron barrier": {"bar": "missed, with an error in a change of substrate of 0.63 eV, against a bar of 0.40 and 1.31 for predicting no change", "least_change_taken_as_resolved": "0.65 eV"}, "hole barrier": {"bar": "missed, with an error in a change of substrate of 0.80 eV, against a bar of 0.40 and 1.71 for predicting no change", "least_change_taken_as_resolved": "0.8 eV"}}, "failed": {"a barrier's change between two metals on one substrate": "an error of 0.44 eV, against a bar of 0.40 and 0.38 for predicting no change", "work of separation": "an error in a change of 1.04 J/m², against a bar of 0.45 and 0.54 for predicting no change"}}, "warnings": ["Nothing tests how far the two crystals would react in time, or whether this interface could be grown. Other faces, endings or oxygen contents can give very different values."], "caution": "Some of these results are doubtful; see the notes after them.", "substrate": {"formula": "WO3", "space_group": "P4/nmm", "lattice_lengths_A": [5.302, 5.302, 3.92], "face": "(001)", "cells_in_the_ending": 1, "outer_planes_before_relaxing": "O, WO₄ at 2.0 Å, W at 2.3 Å (the cut goes through a plane of O₂, and leaves it partly filled, with O)", "on_the_relaxed_bare_face": "each element's outermost atom lies at a depth of 0.0 Å for O and 1.7 Å for W", "hse06_gap_eV": 1.66, "r2scan_rvv10_gap_without_spin_orbit_coupling_eV": 0.94, "spin_orbit_coupling_included": true, "bare_ionisation_energy_eV": 8.52, "bare_electron_affinity_eV": 6.85}, "film": {"formula": "HfC", "space_group": "Fm-3m", "lattice_lengths_A": [4.632, 4.632, 4.632], "face": "(100)", "cells_in_the_ending": 1, "outer_planes_before_relaxing": "HfC, HfC at 2.3 Å", "on_the_relaxed_bare_face": "each element's outermost atom lies at a depth of 0.0 Å for C and 0.0 Å for Hf", "note": "The lattice lengths are the unstrained crystal's, and the bare levels the strained film's.", "bare_work_function_eV": 4.18}, "fit": "5 cells of HfC(100) on 2 of WO₃(001), with [031] along [110], in 56.2 Å² and 146 atoms; the film is strained by +2.4% and +2.4% in the plane and −0.7% along its normal", "values": {"electron_barrier_eV": -0.37, "hole_barrier_eV": 2.04, "work_of_separation_J_per_m2": 0.87, "shortest_distance_across_A": 2.13, "interface_dipole_eV": -2.3}, "standard_errors": {"electron_barrier_eV": 0.37, "hole_barrier_eV": 0.37, "interface_dipole_eV": 0.37}, "definitions": {"electron_barrier_eV": "The substrate's conduction edge less the Fermi level.", "hole_barrier_eV": "The Fermi level less the substrate's valence edge.", "work_of_separation_J_per_m2": "The energy to part the interface into two relaxed slabs, with the film still strained.", "shortest_distance_across_A": "The shortest distance between an atom of the substrate and one of the film.", "interface_dipole_eV": "How far joining raises the film's levels against the substrate's, from where a common vacuum level puts them.", "standard_errors": "Rough allowances for tied endings, a field in a slab, charge in r²SCAN's bands or a semimetal's gap on the k-mesh. They aren't statistical, and leave out the method's own error."}, "search": ["the learned potential PET-MAD, with D3's dispersion, relaxed 32 placings, and has a work of separation of 0.87 J/m² for this one", "WO₃ ends, before relaxing and in one cell of its face, in O, WO₄ at 2.0 Å, W at 2.3 Å (the cut goes through a plane of O₂, and leaves it partly filled, with O)", "HfC ends, before relaxing and in one cell of its face, in HfC, HfC at 2.3 Å"], "other_endings": [], "bonding": "shortest distance across 2.13 Å (Hf–O, the film's atom first); contacts within 1.17 times their covalent radii and 0.7 Å of both atoms' shortest: Hf–O 3.6 per nm² at 2.13 Å", "structure": {"cell_A": [[5.302, 5.302, 0.0], [-5.302, 5.302, 0.0], [0.0, 0.0, 48.0]], "symbols": "O W O O O O W O O W O O O O W O O W O O O O W O O W O O O O W O O W O O O O W O O W O O O O W O O W O O O O W O O W O O O O W O O W O O O O W O O W O O O O W O O W O O O O W O O W O O O O W O Hf C Hf C Hf C Hf C Hf C Hf C Hf C Hf C Hf C Hf C Hf C Hf C Hf C Hf C Hf C Hf C Hf C Hf C Hf C Hf C Hf C Hf C Hf C Hf C Hf C", "substrate_atoms": 96, "positions_from_the_learned_potential_A": [[-0.0, 2.65, 6.61], [0.01, 2.65, 8.3], [-1.35, 6.6, 8.57], [-3.95, 6.6, 8.57], [1.35, 4.01, 8.56], [3.94, 4.0, 8.56], [-2.65, 5.3, 8.99], [-0.0, 2.66, 10.62], [-2.65, 5.3, 10.71], [0.0, 2.65, 12.37], [-1.33, 6.63, 12.63], [1.33, 1.33, 12.63], [1.33, 3.98, 12.63], [3.98, 3.98, 12.63], [-2.65, 5.3, 12.89], [0.0, 2.65, 14.54], [-2.65, 5.3, 14.64], [0.0, 2.65, 16.29], [-1.33, 6.63, 16.55], [1.33, 1.33, 16.55], [1.33, 3.98, 16.55], [3.98, 3.98, 16.55], [-2.65, 5.3, 16.81], [0.0, 2.65, 18.46], [-2.65, 5.3, 18.56], [0.0, 2.65, 20.21], [-1.33, 6.63, 20.47], [1.33, 1.33, 20.47], [1.33, 3.98, 20.47], [3.98, 3.98, 20.47], [-2.65, 5.3, 20.73], [0.0, 2.65, 22.38], [-2.65, 5.3, 22.48], [0.0, 2.65, 24.13], [-1.33, 6.63, 24.39], [1.33, 1.33, 24.39], [1.33, 3.98, 24.39], [3.98, 3.98, 24.39], [-2.66, 5.32, 24.6], [0.25, 2.57, 26.28], [-2.67, 5.4, 26.42], [-0.01, 2.65, 27.98], [-1.36, 6.72, 28.54], [1.27, 1.29, 28.63], [1.36, 3.89, 28.55], [-1.27, 9.32, 28.62], [-2.66, 5.34, 28.47], [-2.45, 4.82, 30.15], [-0.0, 7.95, 6.61], [0.01, 7.96, 8.3], [3.95, 6.6, 8.57], [1.35, 6.6, 8.57], [-3.96, 4.01, 8.56], [-1.36, 4.0, 8.56], [2.66, 5.3, 8.99], [-0.0, 7.96, 10.62], [2.65, 5.3, 10.71], [0.0, 7.95, 12.37], [-1.33, 1.33, 12.63], [1.33, 6.63, 12.63], [1.33, 9.28, 12.63], [-1.33, 3.98, 12.63], [2.65, 5.3, 12.89], [0.0, 7.95, 14.54], [2.65, 5.3, 14.64], [0.0, 7.95, 16.29], [-1.33, 1.33, 16.55], [1.33, 6.63, 16.55], [1.33, 9.28, 16.55], [-1.33, 3.98, 16.55], [2.65, 5.3, 16.81], [0.0, 7.95, 18.46], [2.65, 5.3, 18.56], [0.0, 7.95, 20.21], [-1.33, 1.33, 20.47], [1.33, 6.63, 20.47], [1.33, 9.28, 20.47], [-1.33, 3.98, 20.47], [2.65, 5.3, 20.73], [0.0, 7.95, 22.38], [2.65, 5.3, 22.48], [0.0, 7.95, 24.13], [-1.33, 1.33, 24.39], [1.33, 6.63, 24.39], [1.33, 9.28, 24.39], [-1.33, 3.98, 24.39], [2.66, 5.29, 24.6], [-0.24, 8.04, 26.28], [2.67, 5.2, 26.42], [0.01, 7.95, 27.98], [-1.31, 1.38, 28.23], [1.21, 6.6, 28.09], [1.32, 9.23, 28.24], [-1.21, 4.01, 28.08], [2.66, 5.27, 28.47], [2.46, 5.8, 30.15], [-5.29, 5.3, 41.32], [1.07, 8.48, 41.39], [1.08, 8.48, 39.08], [-5.29, 5.3, 39.13], [-5.29, 5.3, 36.81], [1.07, 8.48, 36.81], [1.1, 8.47, 34.51], [-5.29, 5.3, 34.5], [-5.29, 5.3, 32.3], [1.05, 8.46, 32.23], [-2.11, 4.24, 41.32], [-1.05, 2.12, 41.39], [-1.05, 2.12, 39.08], [-2.11, 4.24, 39.13], [-2.11, 4.24, 36.81], [-1.05, 2.12, 36.81], [-1.08, 2.13, 34.51], [-2.11, 4.24, 34.51], [-2.09, 4.26, 32.15], [-1.02, 2.14, 32.23], [-1.05, 7.42, 41.32], [0.01, 5.3, 41.39], [0.02, 5.3, 39.08], [-1.05, 7.42, 39.13], [-1.05, 7.42, 36.81], [0.01, 5.3, 36.81], [0.01, 5.3, 34.52], [-1.04, 7.41, 34.52], [-1.06, 7.44, 32.32], [0.01, 5.3, 32.27], [2.13, 6.36, 41.32], [3.19, 4.24, 41.39], [3.2, 4.24, 39.08], [2.13, 6.36, 39.13], [2.13, 6.36, 36.81], [3.2, 4.24, 36.81], [3.19, 4.27, 34.53], [2.14, 6.36, 34.51], [2.11, 6.35, 32.15], [3.23, 4.18, 32.32], [1.07, 3.18, 41.32], [-3.17, 6.36, 41.39], [-3.17, 6.36, 39.08], [1.07, 3.18, 39.13], [1.07, 3.18, 36.81], [-3.17, 6.36, 36.81], [-3.16, 6.33, 34.53], [1.07, 3.19, 34.52], [1.09, 3.16, 32.32], [-3.2, 6.42, 32.32]], "relaxed_positions_A": [[-0.0, 2.65, 6.61], [0.01, 2.65, 8.3], [-1.35, 6.6, 8.57], [-3.95, 6.6, 8.57], [1.35, 4.01, 8.56], [3.94, 4.0, 8.56], [-2.65, 5.3, 8.99], [-0.0, 2.66, 10.62], [-2.65, 5.3, 10.71], [0.0, 2.65, 12.37], [-1.33, 6.63, 12.63], [1.33, 1.33, 12.63], [1.33, 3.98, 12.63], [3.98, 3.98, 12.63], [-2.65, 5.3, 12.89], [0.0, 2.65, 14.54], [-2.65, 5.3, 14.64], [0.0, 2.65, 16.29], [-1.33, 6.63, 16.55], [1.33, 1.33, 16.55], [1.33, 3.98, 16.55], [3.98, 3.98, 16.55], [-2.65, 5.3, 16.81], [0.0, 2.65, 18.46], [-2.65, 5.3, 18.56], [0.0, 2.65, 20.21], [-1.33, 6.63, 20.47], [1.33, 1.33, 20.47], [1.33, 3.98, 20.47], [3.98, 3.98, 20.47], [-2.65, 5.3, 20.73], [0.0, 2.65, 22.38], [-2.65, 5.3, 22.48], [0.0, 2.65, 24.13], [-1.33, 6.63, 24.39], [1.33, 1.33, 24.39], [1.33, 3.98, 24.39], [3.98, 3.98, 24.39], [-2.65, 5.32, 24.66], [0.19, 2.58, 26.29], [-2.66, 5.37, 26.43], [0.01, 2.64, 28.01], [-1.36, 6.71, 28.53], [1.27, 1.28, 28.61], [1.36, 3.9, 28.53], [-1.27, 9.33, 28.6], [-2.64, 5.3, 28.56], [-2.48, 4.9, 30.26], [-0.0, 7.95, 6.61], [0.01, 7.96, 8.3], [3.95, 6.6, 8.57], [1.35, 6.6, 8.57], [-3.96, 4.01, 8.56], [-1.36, 4.0, 8.56], [2.66, 5.3, 8.99], [-0.0, 7.96, 10.62], [2.65, 5.3, 10.71], [0.0, 7.95, 12.37], [-1.33, 1.33, 12.63], [1.33, 6.63, 12.63], [1.33, 9.28, 12.63], [-1.33, 3.98, 12.63], [2.65, 5.3, 12.89], [0.0, 7.95, 14.54], [2.65, 5.3, 14.64], [0.0, 7.95, 16.29], [-1.33, 1.33, 16.55], [1.33, 6.63, 16.55], [1.33, 9.28, 16.55], [-1.33, 3.98, 16.55], [2.65, 5.3, 16.81], [0.0, 7.95, 18.46], [2.65, 5.3, 18.56], [0.0, 7.95, 20.21], [-1.33, 1.33, 20.47], [1.33, 6.63, 20.47], [1.33, 9.28, 20.47], [-1.33, 3.98, 20.47], [2.65, 5.3, 20.73], [0.0, 7.95, 22.38], [2.65, 5.3, 22.48], [0.0, 7.95, 24.13], [-1.33, 1.33, 24.39], [1.33, 6.63, 24.39], [1.33, 9.28, 24.39], [-1.33, 3.98, 24.39], [2.65, 5.29, 24.66], [-0.19, 8.02, 26.29], [2.67, 5.24, 26.43], [-0.01, 7.96, 28.01], [-1.33, 1.39, 28.29], [1.22, 6.61, 28.17], [1.34, 9.22, 28.29], [-1.22, 4.0, 28.17], [2.64, 5.3, 28.56], [2.48, 5.71, 30.26], [-5.29, 5.3, 41.39], [1.07, 8.48, 41.46], [1.07, 8.49, 39.15], [-5.29, 5.3, 39.2], [-5.29, 5.3, 36.88], [1.07, 8.49, 36.88], [1.09, 8.48, 34.58], [-5.29, 5.3, 34.57], [-5.29, 5.3, 32.37], [1.05, 8.46, 32.31], [-2.11, 4.24, 41.39], [-1.05, 2.12, 41.46], [-1.05, 2.12, 39.15], [-2.11, 4.24, 39.2], [-2.11, 4.24, 36.88], [-1.05, 2.12, 36.88], [-1.07, 2.13, 34.58], [-2.12, 4.24, 34.59], [-2.09, 4.25, 32.25], [-1.03, 2.14, 32.31], [-1.05, 7.43, 41.39], [0.01, 5.3, 41.46], [0.01, 5.31, 39.15], [-1.05, 7.42, 39.2], [-1.05, 7.42, 36.88], [0.01, 5.3, 36.88], [0.01, 5.3, 34.58], [-1.04, 7.41, 34.59], [-1.06, 7.45, 32.38], [0.01, 5.3, 32.33], [2.13, 6.37, 41.39], [3.19, 4.24, 41.46], [3.19, 4.24, 39.15], [2.13, 6.36, 39.2], [2.13, 6.36, 36.88], [3.19, 4.24, 36.88], [3.18, 4.27, 34.59], [2.14, 6.37, 34.59], [2.11, 6.36, 32.25], [3.24, 4.18, 32.38], [1.07, 3.18, 41.39], [-3.17, 6.36, 41.46], [-3.17, 6.37, 39.15], [1.07, 3.18, 39.2], [1.07, 3.18, 36.88], [-3.17, 6.36, 36.88], [-3.16, 6.34, 34.59], [1.06, 3.19, 34.59], [1.08, 3.16, 32.38], [-3.21, 6.43, 32.38]], "largest_force_eV_per_A": 0.045}, "notes_on_the_results": {"known_limit": "Against measurements of liquid metals on crystals with a gap, this method's works of separation did worse than predicting no change. They are those of ideal, clean faces, and can be many times the measured ones, above all on diamond, SiC and nitrides. ", "warnings": ["Alone, the slab of WO₃ carries a field, by which its bare levels were moved 0.12 eV.", "WO₃'s bare levels, and so the dipole, are those of its partly filled plane, and may be far from a real surface's. So may the line-up, where the crystals hardly bond.", "The Fermi level has reached r²SCAN's own conduction band, whose carriers hold it back, so the barriers are less sure. The edges are read just behind the relaxed atoms.", "A negative barrier's size isn't reliable, since the edges were corrected after the charge had settled, and the k-mesh misses the band's extremum. It means that there is little or no barrier, and that the other is about the gap."]}, "run_times": ["structure search with the learned potential PET-MAD and D3 (146 atoms): 368 s on 16 vCPUs (AMD EPYC).", "r²SCAN+rVV10 potentials and edges of a bulk crystal in our DFT code (8 atoms): 8 s on 16 vCPUs (Intel Xeon).", "HSE06 band edges of a bulk crystal in our DFT code (8 atoms): 5 s on 16 vCPUs (AMD EPYC).", "r²SCAN+rVV10 relaxation of a slab in our DFT code, 3 runs (50 to 146 atoms): 38 to 288 s each on 16 vCPUs (AMD EPYC, Intel Xeon).", "r²SCAN+rVV10 single point of a slab in our DFT code, 3 runs (50 to 146 atoms): 36 to 340 s each on 16 vCPUs (AMD EPYC, Intel Xeon)."]}